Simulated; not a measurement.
{"material": "Fm-3m RaF₂(111) on I4/mmm CaO₂(001)", "family": "junctions of semiconductors and insulators", "design": {"substrate": "CaO2", "film": "RaF2", "fit": 1}, "method": "One abrupt interface between two stoichiometric slabs in vacuum, at 0 K, with the film strained to the substrate. Indices are on the axes of each space group's standard setting. Each crystal was relaxed beforehand in r²SCAN+rVV10 in VASP. The learned potential PET-MAD ranked its faces and endings, and with D3 chose the arrangement, and but for magnetic metals and some other magnets set the film's thinning and inner displacements and each slab's far face, which DFT holds as they are. r²SCAN+rVV10 in our DFT code (PAW, 480 eV, dipole correction) relaxed up to 6 Å on each side of the interface, and the same atoms of each slab alone, for up to three pairs of endings. The values are those of the pair with the highest work of separation less the cost of its two cuts, which is the potential's less what the bare slabs gain in DFT. Band edges are those of the unstrained bulk crystals in HSE06, plus any spin–orbit shift from r²SCAN in VASP, lined up by the atoms' potentials in each slab's middle, and followed to the interface along any field there.", "check_against_measurements": {"summary": "The valence offsets were compared with published measurements on 103 pairs, whatever face was measured, and the conduction offsets on 40, many of them derived from measured gaps. They were 0.91 and 0.93 eV off (root mean square). Half of the valence offsets were within 0.38 eV, but 19 missed by over 1 eV, and the worst by 3.9 eV. Sorted afterwards, those with a face that is said to be made neutral by a partly filled plane, or with a warning of a field, did no better than predicting no change, and those with a gap of over 6 eV were about 1.2 eV off. The work and the dipole are unchecked. About a fifth of the library was added after this comparison: most of its magnets, ordered alloys and semimetals, every crystal of over 24 atoms, and those with Pr, Nd or a noble gas.", "properties": {"valence offset": {"bar": "missed, with a mean error in a change of 0.92 eV, against a bar of 0.35 and 1.76 for predicting no change", "least_change_taken_as_resolved": "0.95 eV"}, "conduction offset": {"bar": "missed, with a mean error in a change of 0.70 eV, against a bar of 0.35 and 1.42 for predicting no change", "least_change_taken_as_resolved": "0.95 eV"}}}, "known_limit": "Our DFT code often warns that a k-mesh, which is shifted off Γ, lacks the crystal's symmetry. For 107 bulk crystals with that warning, the HSE06 gaps were within 0.1 eV of VASP's. Its effect on the slabs is untested.", "warnings": ["Nothing tests how far the two crystals would react in time, or whether this interface could be grown. Other faces, endings or oxygen contents can give very different values."], "caution": "Some of these results are doubtful; see the notes after them.", "substrate": {"formula": "CaO2", "space_group": "I4/mmm", "lattice_lengths_A": [3.273, 3.273, 6.634], "face": "(001)", "cells_in_the_ending": 1, "outer_planes_before_relaxing": "O, Ca at 0.8 Å, O at 1.5 Å", "on_the_relaxed_bare_face": "each element's outermost atom lies at a depth of 0.0 Å for O and 0.8 Å for Ca", "hse06_gap_eV": 5.11, "r2scan_rvv10_gap_without_spin_orbit_coupling_eV": 3.51, "spin_orbit_coupling_included": false, "bare_ionisation_energy_eV": 6.44, "bare_electron_affinity_eV": 1.33}, "film": {"formula": "RaF2", "space_group": "Fm-3m", "lattice_lengths_A": [6.355, 6.355, 6.355], "face": "(111)", "cells_in_the_ending": 1, "outer_planes_before_relaxing": "F, Ra at 0.9 Å, F at 1.8 Å", "on_the_relaxed_bare_face": "each element's outermost atom lies at a depth of 0.0 Å for F and 0.8 Å for Ra", "note": "The lattice lengths are the unstrained crystal's, and the bare levels the strained film's.", "hse06_gap_eV": 7.8, "r2scan_rvv10_gap_without_spin_orbit_coupling_eV": 6.5, "spin_orbit_coupling_included": true, "bare_ionisation_energy_eV": 8.46, "bare_electron_affinity_eV": 0.66}, "fit": "3 cells of RaF₂(111) on 5 of CaO₂(001), with [10-1] along [110], in 53.6 Å² and 135 atoms; the film is strained by +3.0% and −0.9% in the plane and −0.7% along its normal", "values": {"valence_offset_eV": -1.7, "conduction_offset_eV": 0.99, "work_of_separation_J_per_m2": 0.49, "shortest_distance_across_A": 2.23, "interface_dipole_eV": 0.32, "alignment": "straddling (type I), with the lower conduction edge in CaO₂ and the higher valence edge in CaO₂"}, "standard_errors": {}, "definitions": {"valence_offset_eV": "The film's valence edge less the substrate's.", "conduction_offset_eV": "The film's conduction edge less the substrate's.", "work_of_separation_J_per_m2": "The energy to part the interface into two relaxed slabs, with the film still strained.", "shortest_distance_across_A": "The shortest distance between an atom of the substrate and one of the film.", "interface_dipole_eV": "How far joining raises the film's levels against the substrate's, from where a common vacuum level puts them."}, "search": ["the learned potential PET-MAD, with D3's dispersion, relaxed 32 placings, and has a work of separation of 1.29 J/m² for this one", "CaO₂ ends, before relaxing and in one cell of its face, in O, Ca at 0.8 Å, O at 1.5 Å", "RaF₂ ends, before relaxing and in one cell of its face, in F, Ra at 0.9 Å, F at 1.8 Å"], "other_endings": [], "bonding": "shortest distance across 2.23 Å (F–Ca, the film's atom first); contacts within 1.17 times their covalent radii and 0.7 Å of both atoms' shortest: F–Ca 3.7 per nm² at 2.23–2.24 Å, Ra–O 5.6 per nm² at 2.87–3.14 Å", "structure": {"cell_A": [[3.273, 3.273, 0.0], [-9.819, 6.546, 0.0], [0.0, 0.0, 50.4]], "symbols": "O Ca O O Ca O O Ca O O Ca O O Ca O O Ca O O Ca O O Ca O O Ca O O Ca O O Ca O O Ca O O Ca O O Ca O O Ca O O Ca O O Ca O O Ca O O Ca O O Ca O O Ca O O Ca O O Ca O O Ca O O Ca O O Ca O O Ca O O Ca O O Ca O O Ca O F Ra F F Ra F F Ra F F Ra F F Ra F F Ra F F Ra F F Ra F F Ra F F Ra F F Ra F F Ra F F Ra F F Ra F F Ra F", "substrate_atoms": 90, "positions_from_the_learned_potential_A": [[-6.55, 6.54, 7.13], [-4.91, 8.18, 7.96], [-6.55, 6.54, 8.64], [-4.92, 8.19, 10.5], [-6.56, 6.55, 11.26], [-4.91, 8.18, 11.99], [-6.55, 6.55, 13.81], [-4.91, 8.18, 14.56], [-6.55, 6.55, 15.31], [-4.91, 8.18, 17.12], [-6.55, 6.55, 17.88], [-4.91, 8.18, 18.63], [-6.55, 6.55, 20.44], [-4.9, 8.18, 21.04], [-6.5, 6.52, 21.95], [-4.94, 8.18, 23.88], [-6.55, 6.52, 24.27], [-4.79, 8.17, 25.4], [-3.28, 3.26, 7.13], [-1.64, 4.9, 7.96], [-3.27, 3.27, 8.64], [-1.65, 4.91, 10.5], [-3.28, 3.27, 11.26], [-1.64, 4.91, 11.99], [-3.27, 3.27, 13.81], [-1.64, 4.91, 14.56], [-3.27, 3.27, 15.31], [-1.64, 4.91, 17.12], [-3.27, 3.27, 17.88], [-1.64, 4.91, 18.63], [-3.27, 3.27, 20.44], [-1.62, 4.9, 21.11], [-3.23, 3.25, 21.96], [-1.68, 4.94, 23.87], [-3.29, 3.29, 24.64], [-1.51, 4.82, 25.39], [-3.28, 6.54, 7.13], [-4.91, 4.9, 7.96], [-3.27, 6.54, 8.64], [-4.92, 4.91, 10.5], [-3.28, 6.55, 11.26], [-4.91, 4.91, 11.99], [-3.27, 6.55, 13.81], [-4.91, 4.91, 14.56], [-3.27, 6.55, 15.31], [-4.91, 4.91, 17.12], [-3.27, 6.55, 17.88], [-4.91, 4.91, 18.63], [-3.27, 6.55, 20.44], [-4.88, 4.88, 21.07], [-3.24, 6.54, 21.94], [-4.92, 4.89, 23.85], [-3.31, 6.55, 24.22], [-4.89, 5.0, 25.38], [-6.55, 9.81, 7.13], [-8.19, 8.18, 7.96], [-6.55, 9.81, 8.64], [1.62, 1.64, 10.5], [3.26, 3.27, 11.26], [1.64, 1.64, 11.99], [0.0, 0.0, 13.81], [1.64, 1.64, 14.56], [0.0, 0.0, 15.31], [1.64, 1.64, 17.12], [0.0, 0.0, 17.88], [1.64, 1.64, 18.63], [0.0, 0.0, 20.44], [-8.17, 8.17, 21.04], [-6.48, 9.77, 21.95], [1.61, 1.63, 23.95], [-6.55, 9.8, 24.36], [-8.04, 8.15, 25.47], [-0.0, 3.26, 7.13], [-1.64, 1.63, 7.96], [-0.0, 3.27, 8.64], [-1.65, 1.64, 10.5], [-0.01, 3.27, 11.26], [-1.64, 1.64, 11.99], [-0.0, 3.27, 13.81], [-1.64, 1.64, 14.56], [-0.0, 3.27, 15.31], [-1.64, 1.64, 17.12], [-0.0, 3.27, 17.88], [-1.64, 1.64, 18.63], [-0.0, 3.27, 20.44], [-1.64, 1.64, 21.09], [0.08, 3.21, 21.94], [-1.7, 1.67, 23.8], [-0.04, 3.3, 24.26], [-1.48, 1.57, 25.31], [-3.25, 3.3, 43.27], [-0.73, 4.04, 42.57], [-2.56, 5.89, 41.57], [-0.71, 4.05, 39.81], [-2.55, 5.89, 38.83], [-3.3, 3.36, 37.93], [-2.54, 5.87, 36.08], [-3.28, 3.34, 35.18], [-0.75, 4.09, 34.29], [-3.26, 3.33, 32.44], [-0.73, 4.06, 31.46], [-2.54, 5.87, 30.64], [-0.91, 4.23, 28.77], [-2.65, 5.97, 27.8], [-3.32, 3.35, 27.09], [1.11, 2.21, 43.27], [-6.18, 9.5, 42.57], [-1.47, 1.52, 41.57], [-6.17, 9.51, 39.81], [-1.46, 1.53, 38.83], [1.07, 2.27, 37.93], [-1.45, 1.51, 36.08], [1.08, 2.25, 35.18], [-6.21, 9.54, 34.29], [1.1, 2.24, 32.44], [-6.19, 9.52, 31.33], [-1.52, 1.58, 30.76], [-6.21, 9.53, 28.3], [-1.52, 1.57, 27.94], [1.04, 2.26, 29.12], [-4.34, 7.66, 43.27], [-5.09, 5.13, 42.57], [-6.92, 6.98, 41.57], [-5.08, 5.14, 39.81], [-6.92, 6.98, 38.83], [-4.39, 7.73, 37.93], [-6.9, 6.96, 36.08], [-4.37, 7.71, 35.18], [-5.12, 5.18, 34.29], [-4.35, 7.69, 32.44], [-5.12, 5.18, 31.38], [-6.95, 7.01, 30.71], [-5.03, 5.06, 28.69], [-6.95, 7.01, 27.89], [-4.43, 7.73, 29.15]], "relaxed_positions_A": [[-6.55, 6.54, 7.13], [-4.91, 8.18, 7.96], [-6.55, 6.54, 8.64], [-4.92, 8.19, 10.5], [-6.56, 6.55, 11.26], [-4.91, 8.18, 11.99], [-6.55, 6.55, 13.81], [-4.91, 8.18, 14.56], [-6.55, 6.55, 15.31], [-4.91, 8.18, 17.12], [-6.55, 6.55, 17.88], [-4.91, 8.18, 18.63], [-6.55, 6.55, 20.44], [-4.9, 8.2, 21.16], [-6.44, 6.52, 21.92], [-4.94, 8.16, 23.79], [-6.56, 6.52, 24.27], [-4.77, 8.13, 25.29], [-3.28, 3.26, 7.13], [-1.64, 4.9, 7.96], [-3.27, 3.27, 8.64], [-1.65, 4.91, 10.5], [-3.28, 3.27, 11.26], [-1.64, 4.91, 11.99], [-3.27, 3.27, 13.81], [-1.64, 4.91, 14.56], [-3.27, 3.27, 15.31], [-1.64, 4.91, 17.12], [-3.27, 3.27, 17.88], [-1.64, 4.91, 18.63], [-3.27, 3.27, 20.44], [-1.6, 4.91, 21.23], [-3.21, 3.28, 21.94], [-1.71, 4.76, 23.83], [-3.29, 3.32, 24.94], [-1.67, 5.01, 25.31], [-3.28, 6.54, 7.13], [-4.91, 4.9, 7.96], [-3.27, 6.54, 8.64], [-4.92, 4.91, 10.5], [-3.28, 6.55, 11.26], [-4.91, 4.91, 11.99], [-3.27, 6.55, 13.81], [-4.91, 4.91, 14.56], [-3.27, 6.55, 15.31], [-4.91, 4.91, 17.12], [-3.27, 6.55, 17.88], [-4.91, 4.91, 18.63], [-3.27, 6.55, 20.44], [-4.86, 4.89, 21.15], [-3.21, 6.56, 21.92], [-4.91, 4.84, 23.81], [-3.28, 6.51, 24.25], [-4.93, 5.03, 25.3], [-6.55, 9.81, 7.13], [-8.19, 8.18, 7.96], [-6.55, 9.81, 8.64], [1.62, 1.64, 10.5], [3.26, 3.27, 11.26], [1.64, 1.64, 11.99], [0.0, 0.0, 13.81], [1.64, 1.64, 14.56], [0.0, 0.0, 15.31], [1.64, 1.64, 17.12], [0.0, 0.0, 17.88], [1.64, 1.64, 18.63], [0.0, 0.0, 20.44], [-8.15, 8.19, 21.23], [-6.49, 9.82, 21.94], [1.58, 1.55, 23.82], [-6.5, 9.79, 24.91], [-8.1, 8.15, 25.32], [-0.0, 3.26, 7.13], [-1.64, 1.63, 7.96], [-0.0, 3.27, 8.64], [-1.65, 1.64, 10.5], [-0.01, 3.27, 11.26], [-1.64, 1.64, 11.99], [0.0, 3.27, 13.81], [-1.64, 1.64, 14.56], [0.0, 3.27, 15.31], [-1.64, 1.64, 17.12], [0.0, 3.27, 17.88], [-1.64, 1.64, 18.63], [0.0, 3.27, 20.44], [-1.6, 1.64, 21.22], [0.06, 3.28, 21.93], [-1.58, 1.51, 23.87], [0.01, 3.24, 24.32], [-1.61, 1.69, 25.36], [-3.34, 3.33, 43.31], [-0.82, 4.07, 42.61], [-2.65, 5.91, 41.62], [-0.8, 4.08, 39.85], [-2.64, 5.92, 38.87], [-3.39, 3.39, 37.97], [-2.62, 5.9, 36.12], [-3.37, 3.37, 35.23], [-0.84, 4.11, 34.33], [-3.35, 3.35, 32.48], [-0.82, 4.09, 31.62], [-2.65, 5.93, 30.68], [-0.98, 4.24, 28.85], [-2.76, 6.03, 28.05], [-3.38, 3.37, 27.17], [1.02, 2.23, 43.31], [-6.27, 9.52, 42.61], [-1.56, 1.55, 41.62], [-6.26, 9.53, 39.85], [-1.55, 1.55, 38.87], [0.98, 2.3, 37.97], [-1.53, 1.53, 36.12], [0.99, 2.28, 35.23], [-6.3, 9.57, 34.33], [1.01, 2.26, 32.48], [-6.26, 9.53, 31.58], [-1.58, 1.57, 30.84], [-6.43, 9.69, 27.15], [-1.61, 1.61, 28.23], [1.02, 2.25, 28.99], [-4.43, 7.69, 43.31], [-5.18, 5.16, 42.61], [-7.01, 7.0, 41.62], [-5.16, 5.17, 39.85], [-7.01, 7.01, 38.87], [-4.48, 7.75, 37.97], [-6.99, 6.99, 36.12], [-4.46, 7.73, 35.23], [-5.2, 5.21, 34.33], [-4.44, 7.72, 32.48], [-5.21, 5.21, 31.55], [-7.04, 7.04, 30.76], [-5.15, 5.14, 28.79], [-7.06, 7.06, 28.07], [-4.72, 7.99, 28.91]], "largest_force_eV_per_A": 0.073}, "notes_on_the_results": {"warnings": ["The joined cell has rearranged, moving an atom of F in RaF₂ by 1.9 Å, and another search could end elsewhere."]}, "run_times": ["structure search with the learned potential PET-MAD and D3 (135 atoms): 157 s on 16 vCPUs (Intel Xeon).", "r²SCAN+rVV10 potentials and edges of a bulk crystal in our DFT code (3 atoms): 4 s on 16 vCPUs (AMD EPYC).", "HSE06 band edges of a bulk crystal in our DFT code (3 atoms): 6 s on 16 vCPUs (AMD EPYC).", "r²SCAN+rVV10 potentials and edges of a bulk crystal in our DFT code (3 atoms): 5 s on 16 vCPUs (AMD EPYC).", "HSE06 band edges of a bulk crystal in our DFT code (3 atoms): 33 s on 16 vCPUs (AMD EPYC).", "r²SCAN+rVV10 relaxation of a slab in our DFT code, 4 runs (45 to 135 atoms): 296 to 3,833 s each on 16 vCPUs (Intel Xeon).", "r²SCAN+rVV10 single point of a slab in our DFT code, 2 runs (45 to 135 atoms): 141 to 671 s each on 16 vCPUs (Intel Xeon).", "r²SCAN+rVV10 relaxation of a slab in our DFT code (90 atoms): 65 s on 16 vCPUs (AMD EPYC).", "r²SCAN+rVV10 single point of a slab in our DFT code (90 atoms): 90 s on 16 vCPUs (AMD EPYC)."]}